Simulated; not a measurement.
{"material": "Im-3m Li(110) on C2/m Ga₂O₃(100)", "family": "metals on semiconductors and insulators", "design": {"substrate": "Ga2O3", "film": "Li", "fit": 1}, "method": "One abrupt interface between two stoichiometric slabs in vacuum, at 0 K, with the film strained to the substrate. Indices are on the axes of each space group's standard setting. Each crystal was relaxed beforehand in r²SCAN+rVV10 in VASP. The learned potential PET-MAD ranked its faces and endings, and with D3 chose the arrangement, and but for magnetic metals and some other magnets set the film's thinning and inner displacements and each slab's far face, which DFT holds as they are. r²SCAN+rVV10 in our DFT code (PAW, 480 eV, dipole correction) relaxed up to 6 Å on each side of the interface, and the same atoms of each slab alone, for up to three pairs of endings. The values are those of the pair with the highest work of separation less the cost of its two cuts, which is the potential's less what the bare slabs gain in DFT. Band edges are those of the unstrained bulk crystals in HSE06, plus any spin–orbit shift from r²SCAN in VASP, lined up by the atoms' potentials in each slab's middle, and followed to the interface along any field there.", "check_against_measurements": {"summary": "The barriers were compared with published measurements on 249 pairs, whatever face was measured and with a pair's two barriers related by its measured gap, and were 0.45 eV off for electrons and 0.53 for holes (root mean square), with the largest misses on wide gaps. Their differences between two substrates under one metal beat predicting none, though for electrons only narrowly without the gaps of over 5 eV, but those between two metals on one substrate didn't: they were 0.44 eV off against 0.38, though 70% of those measured at 0.2 eV or more had the right sign. The works were compared with those of 62 pairs, mostly from liquid drops on ceramics or glass and then raised by 28% (the median by which the solid metals' calculated surface energies exceed their liquids' measured surface tensions), and were 0.76 J/m² too high on average, most of all on nitrides, SiC and diamond, and their differences were worse than predicting none (1.04 against 0.54 J/m²). The dipole is unchecked. Where two metals' barriers were calculated to differ by 0.65 eV or more, the measured difference was typically a third of that, so a ranking of metals is the calculation's, and may not hold in real contacts. The 25 electron barriers that were calculated at 0.6 eV or less, with 1.5 eV or more for holes, were 0.5 eV too low on average. About a fifth of the library was added after this comparison: most of its magnets, ordered alloys and semimetals, every crystal of over 24 atoms, and those with Pr, Nd or a noble gas. Eleven electron barriers with those metals, seven of them Cr's, were then 0.77 eV off, or 0.43 without Cr on BN, which was 2.2 eV too low. Three more were stopped unfinished.", "properties": {"electron barrier": {"bar": "missed, with an error in a change of substrate of 0.63 eV, against a bar of 0.40 and 1.31 for predicting no change", "least_change_taken_as_resolved": "0.65 eV"}, "hole barrier": {"bar": "missed, with an error in a change of substrate of 0.80 eV, against a bar of 0.40 and 1.71 for predicting no change", "least_change_taken_as_resolved": "0.8 eV"}}, "failed": {"a barrier's change between two metals on one substrate": "an error of 0.44 eV, against a bar of 0.40 and 0.38 for predicting no change", "work of separation": "an error in a change of 1.04 J/m², against a bar of 0.45 and 0.54 for predicting no change"}}, "known_limit": "Against measurements of liquid metals on crystals with a gap, this method's works of separation did worse than predicting no change. They are those of ideal, clean faces, and can be many times the measured ones, above all on diamond, SiC and nitrides. Our DFT code often warns that a k-mesh, which is shifted off Γ, lacks the crystal's symmetry. For 107 bulk crystals with that warning, the HSE06 gaps were within 0.1 eV of VASP's. Its effect on the slabs is untested.", "warnings": ["Nothing tests how far the two crystals would react in time, or whether this interface could be grown. Other faces, endings or oxygen contents can give very different values."], "caution": "Some of these results are doubtful; see the notes after them.", "substrate": {"formula": "Ga2O3", "space_group": "C2/m", "lattice_lengths_A": [12.235, 3.04, 5.807], "face": "(100)", "cells_in_the_ending": 1, "outer_planes_before_relaxing": "GaO₂, Ga at 1.0 Å, O₂ at 2.1 Å", "on_the_relaxed_bare_face": "each element's outermost atom lies at a depth of 0.0 Å for O and 0.3 Å for Ga", "hse06_gap_eV": 4.17, "r2scan_rvv10_gap_without_spin_orbit_coupling_eV": 2.97, "spin_orbit_coupling_included": true, "bare_ionisation_energy_eV": 8.14, "bare_electron_affinity_eV": 3.97}, "film": {"formula": "Li", "space_group": "Im-3m", "lattice_lengths_A": [3.474, 3.474, 3.474], "face": "(110)", "cells_in_the_ending": 1, "outer_planes_before_relaxing": "Li, Li at 2.5 Å", "note": "The lattice lengths are the unstrained crystal's, and the bare levels the strained film's.", "bare_work_function_eV": 3.2}, "fit": "6 cells of Li(110) on 3 of Ga₂O₃(100), with [1-1-1] along [010], in 53.0 Å² and 150 atoms; the film is strained by +2.4% and +1.0% in the plane and −1.3% along its normal", "values": {"electron_barrier_eV": -0.1, "hole_barrier_eV": 4.26, "work_of_separation_J_per_m2": 1.33, "shortest_distance_across_A": 1.88, "interface_dipole_eV": -0.68}, "standard_errors": {"electron_barrier_eV": 0.2, "hole_barrier_eV": 0.2, "interface_dipole_eV": 0.2}, "definitions": {"electron_barrier_eV": "The substrate's conduction edge less the Fermi level.", "hole_barrier_eV": "The Fermi level less the substrate's valence edge.", "work_of_separation_J_per_m2": "The energy to part the interface into two relaxed slabs, with the film still strained.", "shortest_distance_across_A": "The shortest distance between an atom of the substrate and one of the film.", "interface_dipole_eV": "How far joining raises the film's levels against the substrate's, from where a common vacuum level puts them.", "standard_errors": "Rough allowances for tied endings, a field in a slab, charge in r²SCAN's bands or a semimetal's gap on the k-mesh. They aren't statistical, and leave out the method's own error."}, "search": ["the learned potential PET-MAD, with D3's dispersion, relaxed 32 placings, and has a work of separation of 1.54 J/m² for this one", "Ga₂O₃ ends, before relaxing and in one cell of its face, in GaO₂, Ga at 1.0 Å, O₂ at 2.1 Å"], "other_endings": [], "bonding": "shortest distance across 1.88 Å (Li–O, the film's atom first); contacts within 1.17 times their covalent radii and 0.7 Å of both atoms' shortest: Li–O 11.3 per nm² at 1.88–1.90 Å", "structure": {"cell_A": [[3.04, 0.0, 0.0], [0.0, 17.421, 0.0], [0.0, 0.0, 48.0]], "symbols": "O O Ga Ga O O Ga Ga O O O O Ga Ga O O Ga Ga O O O O Ga Ga O O Ga Ga O O O O Ga Ga O O Ga Ga O O O O Ga Ga O O Ga Ga O O O O Ga Ga O O Ga Ga O O O O Ga Ga O O Ga Ga O O O O Ga Ga O O Ga Ga O O O O Ga Ga O O Ga Ga O O O O Ga Ga O O Ga Ga O O O O Ga Ga O O Ga Ga O O O O Ga Ga O O Ga Ga O O Li Li Li Li Li Li Li Li Li Li Li Li Li Li Li Li Li Li Li Li Li Li Li Li Li Li Li Li Li Li", "substrate_atoms": 120, "positions_from_the_learned_potential_A": [[1.52, 1.22, 7.36], [1.52, 4.52, 7.38], [3.04, 5.78, 7.64], [1.52, 2.87, 8.24], [3.04, 2.85, 9.3], [3.04, 17.41, 9.53], [1.52, 5.77, 10.55], [3.04, 2.96, 11.25], [1.52, 4.15, 11.39], [1.52, 1.57, 11.46], [0.0, 2.75, 13.28], [3.04, 0.14, 13.36], [1.52, 1.35, 13.44], [0.0, 4.34, 14.25], [1.52, 4.3, 15.29], [1.52, 1.48, 15.37], [0.0, 1.44, 16.41], [1.52, 4.43, 17.22], [0.0, 5.64, 17.3], [0.0, 3.03, 17.39], [1.52, 4.21, 19.22], [1.52, 1.6, 19.3], [0.0, 2.81, 19.38], [1.52, 5.8, 20.19], [0.0, 5.76, 21.23], [0.0, 2.94, 21.31], [1.52, 2.9, 22.35], [3.04, 0.08, 23.16], [1.52, 1.29, 23.24], [1.52, 4.49, 23.33], [0.0, 5.66, 25.18], [0.0, 3.07, 25.27], [1.52, 4.27, 25.3], [0.01, 1.45, 26.1], [1.53, 1.42, 27.17], [1.52, 4.38, 27.27], [0.0, 4.36, 28.28], [1.54, 1.45, 29.06], [0.01, 2.76, 29.29], [0.02, 0.13, 29.31], [1.52, 7.03, 7.36], [1.52, 10.33, 7.38], [3.04, 11.58, 7.64], [1.52, 8.67, 8.24], [3.04, 8.66, 9.3], [3.04, 5.8, 9.53], [1.52, 11.58, 10.55], [3.04, 8.76, 11.25], [1.52, 9.96, 11.39], [1.52, 7.38, 11.46], [0.0, 8.56, 13.28], [3.04, 5.95, 13.36], [1.52, 7.16, 13.44], [0.0, 10.15, 14.25], [1.52, 10.11, 15.29], [1.52, 7.29, 15.37], [0.0, 7.25, 16.41], [1.52, 10.24, 17.22], [0.0, 11.45, 17.3], [0.0, 8.84, 17.39], [1.52, 10.01, 19.22], [1.52, 7.41, 19.3], [0.0, 8.62, 19.38], [1.52, 11.61, 20.19], [0.0, 11.56, 21.23], [0.0, 8.75, 21.31], [1.52, 8.71, 22.35], [3.04, 5.89, 23.16], [1.52, 7.1, 23.24], [1.52, 10.3, 23.33], [3.04, 11.46, 25.18], [3.04, 8.87, 25.27], [1.52, 10.07, 25.29], [0.0, 7.26, 26.1], [1.52, 7.23, 27.17], [1.52, 10.18, 27.27], [0.0, 10.16, 28.28], [1.52, 7.25, 29.06], [0.01, 8.57, 29.29], [3.03, 5.94, 29.31], [1.52, 12.83, 7.36], [1.52, 16.14, 7.38], [3.04, 17.39, 7.64], [1.52, 14.48, 8.24], [3.04, 14.47, 9.3], [3.04, 11.61, 9.53], [1.52, 17.38, 10.55], [3.04, 14.57, 11.25], [1.52, 15.77, 11.39], [1.52, 13.19, 11.46], [0.0, 14.36, 13.28], [3.04, 11.75, 13.36], [1.52, 12.97, 13.44], [0.0, 15.96, 14.25], [1.52, 15.91, 15.29], [1.52, 13.1, 15.37], [0.0, 13.06, 16.41], [1.52, 16.04, 17.22], [0.0, 17.26, 17.3], [0.0, 14.65, 17.39], [1.52, 15.82, 19.22], [1.52, 13.21, 19.3], [0.0, 14.42, 19.38], [1.52, 17.41, 20.19], [0.0, 17.37, 21.23], [0.0, 14.56, 21.31], [1.52, 14.51, 22.35], [3.04, 11.7, 23.16], [1.52, 12.91, 23.24], [1.52, 16.11, 23.33], [0.0, 17.27, 25.19], [3.04, 14.68, 25.27], [1.52, 15.88, 25.29], [3.03, 13.06, 26.1], [1.51, 13.04, 27.16], [1.52, 15.99, 27.27], [0.0, 15.97, 28.28], [1.5, 13.06, 29.05], [3.02, 14.38, 29.29], [3.03, 11.75, 29.31], [1.55, 11.61, 40.64], [2.56, 10.15, 38.29], [1.54, 11.6, 35.9], [2.24, 10.15, 33.53], [3.02, 11.59, 31.16], [0.53, 8.7, 40.64], [1.54, 7.25, 38.29], [0.53, 8.7, 35.9], [1.51, 7.28, 33.34], [0.18, 8.73, 31.15], [2.56, 5.8, 40.64], [0.53, 4.34, 38.29], [2.56, 5.8, 35.9], [0.93, 4.38, 33.52], [2.88, 5.8, 31.17], [1.55, 2.9, 40.64], [2.56, 1.44, 38.29], [1.54, 2.89, 35.9], [1.8, 1.47, 33.31], [3.04, 2.94, 31.14], [0.53, 17.42, 40.64], [1.54, 15.96, 38.29], [0.53, 17.41, 35.9], [1.59, 15.97, 33.51], [0.13, 17.39, 31.17], [2.56, 14.51, 40.64], [0.53, 13.05, 38.29], [2.56, 14.51, 35.9], [1.2, 13.05, 33.32], [2.94, 14.55, 31.15]], "relaxed_positions_A": [[1.52, 1.22, 7.36], [1.52, 4.52, 7.38], [3.04, 5.78, 7.64], [1.52, 2.87, 8.24], [3.04, 2.85, 9.3], [3.04, 17.41, 9.53], [1.52, 5.77, 10.55], [3.04, 2.96, 11.25], [1.52, 4.15, 11.39], [1.52, 1.57, 11.46], [0.0, 2.75, 13.28], [3.04, 0.14, 13.36], [1.52, 1.35, 13.44], [0.0, 4.34, 14.25], [1.52, 4.3, 15.29], [1.52, 1.48, 15.37], [0.0, 1.44, 16.41], [1.52, 4.43, 17.22], [0.0, 5.64, 17.3], [0.0, 3.03, 17.39], [1.52, 4.21, 19.22], [1.52, 1.6, 19.3], [0.0, 2.81, 19.38], [1.52, 5.8, 20.19], [0.0, 5.76, 21.23], [0.0, 2.94, 21.31], [1.52, 2.9, 22.35], [3.04, 0.08, 23.16], [1.52, 1.29, 23.24], [1.52, 4.49, 23.33], [0.0, 5.66, 25.16], [0.01, 3.05, 25.25], [1.52, 4.25, 25.31], [0.01, 1.44, 26.14], [1.53, 1.43, 27.19], [1.52, 4.38, 27.23], [0.0, 4.36, 28.26], [1.54, 1.44, 29.12], [0.02, 2.78, 29.25], [0.02, 0.12, 29.28], [1.52, 7.03, 7.36], [1.52, 10.33, 7.38], [3.04, 11.58, 7.64], [1.52, 8.67, 8.24], [3.04, 8.66, 9.3], [3.04, 5.8, 9.53], [1.52, 11.58, 10.55], [3.04, 8.76, 11.25], [1.52, 9.96, 11.39], [1.52, 7.38, 11.46], [0.0, 8.56, 13.28], [3.04, 5.95, 13.36], [1.52, 7.16, 13.44], [0.0, 10.15, 14.25], [1.52, 10.11, 15.29], [1.52, 7.29, 15.37], [0.0, 7.25, 16.41], [1.52, 10.24, 17.22], [0.0, 11.45, 17.3], [0.0, 8.84, 17.39], [1.52, 10.01, 19.22], [1.52, 7.41, 19.3], [0.0, 8.62, 19.38], [1.52, 11.61, 20.19], [0.0, 11.56, 21.23], [0.0, 8.75, 21.31], [1.52, 8.71, 22.35], [3.04, 5.89, 23.16], [1.52, 7.1, 23.24], [1.52, 10.3, 23.33], [3.04, 11.47, 25.16], [3.04, 8.85, 25.24], [1.52, 10.06, 25.3], [0.0, 7.25, 26.13], [1.52, 7.24, 27.19], [1.52, 10.18, 27.23], [0.0, 10.16, 28.25], [1.52, 7.25, 29.12], [0.01, 8.59, 29.26], [3.04, 5.92, 29.27], [1.52, 12.83, 7.36], [1.52, 16.14, 7.38], [3.04, 17.39, 7.64], [1.52, 14.48, 8.24], [3.04, 14.47, 9.3], [3.04, 11.61, 9.53], [1.52, 17.38, 10.55], [3.04, 14.57, 11.25], [1.52, 15.77, 11.39], [1.52, 13.19, 11.46], [0.0, 14.36, 13.28], [3.04, 11.75, 13.36], [1.52, 12.97, 13.44], [0.0, 15.96, 14.25], [1.52, 15.91, 15.29], [1.52, 13.1, 15.37], [0.0, 13.06, 16.41], [1.52, 16.04, 17.22], [0.0, 17.26, 17.3], [0.0, 14.65, 17.39], [1.52, 15.82, 19.22], [1.52, 13.21, 19.3], [0.0, 14.42, 19.38], [1.52, 17.41, 20.19], [0.0, 17.37, 21.23], [0.0, 14.56, 21.31], [1.52, 14.51, 22.35], [3.04, 11.7, 23.16], [1.52, 12.91, 23.24], [1.52, 16.11, 23.33], [0.0, 17.28, 25.16], [3.04, 14.66, 25.24], [1.52, 15.87, 25.31], [3.03, 13.06, 26.14], [1.51, 13.04, 27.19], [1.52, 15.99, 27.23], [0.0, 15.97, 28.26], [1.5, 13.06, 29.12], [3.03, 14.39, 29.26], [3.03, 11.73, 29.27], [1.54, 11.62, 40.69], [2.55, 10.16, 38.34], [1.54, 11.61, 35.95], [2.29, 10.16, 33.58], [3.01, 11.64, 31.15], [0.52, 8.71, 40.69], [1.53, 7.26, 38.34], [0.52, 8.71, 35.95], [1.52, 7.27, 33.4], [0.1, 8.69, 31.15], [2.55, 5.81, 40.69], [0.52, 4.35, 38.34], [2.55, 5.81, 35.95], [0.82, 4.37, 33.57], [2.94, 5.83, 31.16], [1.54, 2.91, 40.69], [2.55, 1.45, 38.34], [1.54, 2.9, 35.95], [1.92, 1.48, 33.39], [3.07, 2.88, 31.14], [0.52, 17.43, 40.69], [1.53, 15.97, 38.34], [0.52, 17.42, 35.95], [1.56, 15.97, 33.54], [0.1, 17.44, 31.16], [2.55, 14.52, 40.69], [0.52, 13.06, 38.34], [2.55, 14.52, 35.95], [1.12, 13.05, 33.39], [2.96, 14.5, 31.15]], "largest_force_eV_per_A": 0.036}, "notes_on_the_results": {"warnings": ["The Fermi level has reached r²SCAN's own conduction band, whose carriers hold it back, so the barriers are less sure. The edges are read just behind the relaxed atoms.", "A negative barrier's size isn't reliable, since the edges were corrected after the charge had settled, and the k-mesh misses the band's extremum. It means that there is little or no barrier, and that the other is about the gap.", "The joined cell has rearranged, moving an atom of Li in Li by 1.5 Å, and another search could end elsewhere."]}, "run_times": ["structure search with the learned potential PET-MAD and D3 (150 atoms): 391 s on 16 vCPUs (AMD EPYC).", "r²SCAN+rVV10 potentials and edges of a bulk crystal in our DFT code (10 atoms): 6 s on 16 vCPUs (AMD EPYC).", "HSE06 band edges of a bulk crystal in our DFT code (10 atoms): 10 s on 16 vCPUs (AMD EPYC).", "r²SCAN+rVV10 relaxation of a slab in our DFT code, 3 runs (30 to 150 atoms): 24 to 456 s each on 16 vCPUs (AMD EPYC).", "r²SCAN+rVV10 single point of a slab in our DFT code, 3 runs (30 to 150 atoms): 19 to 208 s each on 16 vCPUs (AMD EPYC)."]}